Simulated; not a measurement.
{"series": "Adsorption of the compounds MCl3 on bare α-Al₂O₃(0001)", "what_changes": "the central atom M", "about": "These values are gathered from the members' own records, and the series may have further members that aren't given here. A pair of members is compared in the methods that have both. The methods disagree on it if two put it in opposite orders, each by more than any stated margin, and it's otherwise too close to tell if one is within that margin. Signs are counted likewise. A percentage is null where the mean size is within the margin. Agreement between methods doesn't show that they're right.", "quantities": [{"quantity": "adsorption energy, in eV", "methods_and_checks": ["Plane-wave PAW DFT, with one adsorbate in a periodic slab's cell. A learned potential proposed the poses, r²SCAN+rVV10 relaxed the best, and the other functionals took its lowest structure, which they relaxed again on metals and left as it was elsewhere, so another form may be lower in them. Each value is for the lowest structure found in which the adsorbate stays whole, counted from the clean slab and the free adsorbate, and is negative for binding. A member that reacted in every start, or in effect in its lowest structure, is missing. Reactions weren't searched for and no barrier was calculated, so a member with no remark on a lower product may be only metastable too. Members can also differ in their cell, as each one's coverage shows, and unlike surfaces in their slab's thickness and in how fully they're ended."], "members": [{"member": "BCl3", "note": "0.7 per nm²; B bonded to the surface's O at 1.39 Å, with 1 Al–O bond of the slab opened; the search also met a lower product of a reaction, at -2.92 eV in r²SCAN+rVV10; its class is unchecked against measurements", "r²SCAN+rVV10": -2.08, "rev-vdW-DF2": -1.94, "RPBE-D3": -1.8, "HSE06-D3": -2.13, "ωB97M-V": -2.09}, {"member": "AlCl3", "note": "0.7 per nm²; Al bonded to the surface's O at 1.88 Å; counted from the monomer, though its vapour can be largely dimers; its class is unchecked against measurements", "r²SCAN+rVV10": -5.7, "rev-vdW-DF2": -5.29, "RPBE-D3": -5.08, "HSE06-D3": -5.88, "ωB97M-V": -5.67}, {"member": "PCl3", "note": "0.7 per nm²; P bonded to the surface's Al at 2.50 Å; the search also met a lower product of a reaction, at -4.76 eV in r²SCAN+rVV10; its class is unchecked against measurements", "r²SCAN+rVV10": -0.82, "rev-vdW-DF2": -0.68, "RPBE-D3": -0.75, "HSE06-D3": -1.02, "ωB97M-V": -0.76}, {"member": "GaCl3", "note": "0.7 per nm²; Cl bonded to the surface's Al at 2.27 Å; counted from the monomer, though its vapour can be largely dimers; its class is unchecked against measurements", "r²SCAN+rVV10": -4.69, "rev-vdW-DF2": -4.22, "RPBE-D3": -3.97, "HSE06-D3": -4.74, "ωB97M-V": -4.57}, {"member": "InCl3", "note": "0.7 per nm²; Cl bonded to the surface's Al at 2.30 Å; counted from the monomer, though its vapour can be largely dimers; its class is unchecked against measurements", "r²SCAN+rVV10": -5.04, "rev-vdW-DF2": -4.47, "RPBE-D3": -4.17, "HSE06-D3": -5.05, "ωB97M-V": -4.9}], "agreement": {"margin": 0.05, "all methods": {"on_each_member's_sign": {"agree": 5, "disagree": 0}, "on_each_pair's_order": {"agree": 10, "disagree": 0}}, "rev-vdW-DF2 against r²SCAN+rVV10": {"on_each_member's_sign": {"agree": 5, "disagree": 0}, "on_each_pair's_order": {"agree": 10, "disagree": 0}, "mean_difference": 0.346, "mean_absolute_difference_as_percent_of_the_mean_size": 9.4, "mean_absolute_difference_in_changes_between_members_as_percent_of_their_mean_size": 9.4}, "RPBE-D3 against r²SCAN+rVV10": {"on_each_member's_sign": {"agree": 5, "disagree": 0}, "on_each_pair's_order": {"agree": 10, "disagree": 0}, "mean_difference": 0.512, "mean_absolute_difference_as_percent_of_the_mean_size": 14.0, "mean_absolute_difference_in_changes_between_members_as_percent_of_their_mean_size": 16.0}, "HSE06-D3 against r²SCAN+rVV10": {"on_each_member's_sign": {"agree": 5, "disagree": 0}, "on_each_pair's_order": {"agree": 10, "disagree": 0}, "mean_difference": -0.098, "mean_absolute_difference_as_percent_of_the_mean_size": 2.7, "mean_absolute_difference_in_changes_between_members_as_percent_of_their_mean_size": 4.0}, "ωB97M-V against r²SCAN+rVV10": {"on_each_member's_sign": {"agree": 5, "disagree": 0}, "on_each_pair's_order": {"agree": 10, "disagree": 0}, "mean_difference": 0.068, "mean_absolute_difference_as_percent_of_the_mean_size": 2.0, "mean_absolute_difference_in_changes_between_members_as_percent_of_their_mean_size": 3.1}}}]}